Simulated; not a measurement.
{"formula": "MnTi5Te10", "space_group": "P-1", "property": "plasma frequency and Fermi velocity", "method": {"name": "r²SCAN+rVV10", "program": "The DFT code and BoltzTraP2 26.3.1", "known_error": "In our tests on 28 metals, its plasma frequencies missed the measured ones by 13% in the median and were mostly too high, most of all in the magnets Fe and FeSn, at 1.7 and 2.6 times the measured."}, "notes": ["BoltzTraP2 interpolated the bands from 5982 irreducible k-points. The sums over the Fermi surface are at 300 K, without spin–orbit coupling. The plasma frequency is Drude's, unscreened. All electrons are taken to have one mean free path λ, which isn't calculated. Correlations that make electrons heavier are left out.", "These are the figures of the magnetic order that is given, and can change much with that order.", "The remaining notes are on the crystal's structure and ground state.", "r²SCAN+rVV10 can give a metal moments that are too large, or that the real one lacks, and can choose the wrong order."], "caution": "The crystal's structure or ground state is in some doubt; see the notes after the results.", "structure": {"cell": {"a": 6.66, "b": 7.637, "c": 9.346, "alpha": 107.53, "beta": 110.6, "gamma": 90.29}, "sites": [["Mn", "1a", 0, 0, 0], ["Ti", "1e", 0.5, 0.5, 0], ["Ti", "2i", 0.0928, 0.7074, 0.2001], ["Ti", "2i", 0.3122, 0.1019, 0.6006], ["Te", "2i", 0.0196, 0.9396, 0.6939], ["Te", "2i", 0.1848, 0.4495, 0.6987], ["Te", "2i", 0.2221, 0.3557, 0.1097], ["Te", "2i", 0.3884, 0.853, 0.0962], ["Te", "2i", 0.4127, 0.7455, 0.5002]], "relaxed_in": "r²SCAN+rVV10", "starting_structure": "a guess, made by putting other elements into another crystal's structure, and relaxing or resizing it with learned potentials"}, "values": {"plasma_frequency_eV": 2.04, "rms_fermi_velocity_1e5_m_per_s": 2.87, "resistivity_times_mean_free_path_1e-16_ohm_m2": 38.6, "lowest_plasma_frequency_eV": 0.99, "highest_plasma_frequency_eV": 2.41, "resistivity_times_mean_free_path_along_best_axis_1e-16_ohm_m2": 28.4, "resistivity_times_mean_free_path_along_worst_axis_1e-16_ohm_m2": 115, "spin_polarisation_of_current_percent": -7}, "ground_state": {"method": "r²SCAN+rVV10", "program": "dft", "energy_above_hull_meV_per_atom": 6, "magnetic_order": "ferrimagnetic", "kind_of_order_is_decided_in_this_method": false}, "notes_on_the_results": {"notes": ["The plasma frequency is 2.41 eV at 2° from a, 2.38 at 17° from [011] and 0.99 at 16° from [01−1], with a root mean square of 2.04.", "The resistivity times λ is 28.4 × 10⁻¹⁶ Ω m² at 2° from a, 29.5 at 17° from [111] and 115 at 16° from [01−1], with a harmonic mean of 38.6.", "The mean plasma frequency is 1.39 eV for the majority spin and 1.49 eV for the minority spin, which add in squares. In these sums the two spins have 0.10 and 0.41 states per eV and atom, with root-mean-square velocities of 4.46 and 2.33 × 10⁵ m/s. With one relaxation time, the current's spin polarisation is 7%, in favour of the minority spin.", "The remaining notes are on the crystal's structure and ground state.", "The magnetic order is undecided, since the lowest states are too close to rank with confidence."]}, "run_times": {"this_property": ["r²SCAN+rVV10 single point with band energies, 25 runs (16 atoms, 512 k-points, spin-polarised): from 2.3 min (bands at 91 k-points) to 4.4 min (bands at 320 k-points) on 16 vCPUs (AMD EPYC), summing to 81 min.", "BoltzTraP2, band interpolation and Boltzmann transport, 4 runs (16 atoms, 16 bands): from 5 s (91 irreducible k-points) to 31 s (2,101 irreducible k-points) on 4 vCPUs (AMD EPYC), summing to 49 s.", "BoltzTraP2, band interpolation and Boltzmann transport (16 atoms, 16 bands, 5,982 irreducible k-points): 78 s on 32 vCPUs (AMD EPYC).", "Together these used 22 vCPU-hours."]}}